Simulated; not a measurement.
{"step": "CH2C(C)O* → CHC(C)O* + H*", "face": "Rh(211)", "method": "r²SCAN+rVV10 single points in two plane-wave PAW programs, our DFT code and VASP 6.6.1 (at 600 eV, mostly on its GW or hard potentials, with real-space projectors and from a rough start in RPBE), on a saddle and the minima on its two sides, as rev-vdW-DF2 made them from a learned potential's path. They share the slab of 72 atoms, the k-mesh and the smearing. Both values are without spin, so that they can be compared. rev-vdW-DF2 found no moment at the saddle, though r²SCAN may have a lower, magnetic state. The minima needn't be the lowest states of the reactants and products, and a star marks what is adsorbed. This tests the programs, and says nothing of the functional's own error.", "bonded": {"before": "C to 3 Rh; C to 2 Rh; H to 1 Rh", "top": "C to 3 Rh; C to 2 Rh; H to 1 Rh", "after": "C to 3 Rh; C to 2 Rh; H to 2 Rh"}, "top_above_the_minimum_before_it_eV": {"our DFT code": 0.264, "VASP": 0.262, "difference": "0.002 eV, 0.8% of their mean size"}, "top_above_the_minimum_after_it_eV": {"our DFT code": 0.685, "VASP": 0.685, "difference": "0.000 eV, 0.0% of their mean size"}, "run_times": ["r²SCAN+rVV10 single point on a slab in our DFT code, with a search for lower electronic states, 3 runs (78 atoms): 178 to 468 s each on 16 vCPUs (AMD EPYC, Intel Xeon)."]}